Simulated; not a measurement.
{"material": "amorphous Si₆₇La₁₄Sr₁₄Sc₅ oxynitride with 22% N", "family": "silicate, aluminate and oxynitride glasses", "design": {"Al": 0, "Mg": 0, "Sr": 14, "La": 14, "Y": 0, "Sc": 5, "Ta": 0, "Ti": 0, "nitrogen": 22}, "nominal_atomic_percent": {"Si": 25.87, "La": 5.41, "Sr": 5.41, "Sc": 1.93, "O": 47.88, "N": 13.51}, "method": "One small cell of this glass, which a learned potential quenched from the melt. r²SCAN in the DFT code relaxed the atoms without spin, in a cell whose volume the potential had set, and HSE06 was run on the result. A gap lies between a cell's highest filled and lowest empty levels at Γ, so tail and defect states count. The formation energy is from the elements' crystals and O₂ and N₂ molecules, with no correction. The quench is many orders of magnitude faster than any real melt's, and the glass has no hydrogen or pores, so a deposited film may be denser or lighter. This composition may crystallise, unmix or lose nitrogen when it is really melted.", "check_against_measurements": "None of these values has been checked against measurements.", "atoms_in_the_cell": {"La": 5, "N": 11, "O": 40, "Sc": 2, "Si": 21, "Sr": 4}, "shows_crystalline_order": false, "formation_energy_ev_per_atom": -2.721, "r2scan_gap_ev": 3.546, "hse06_gap_ev": 4.551, "relaxation": {"converged": true, "steps": 6, "energy_change_ev": -0.144, "largest_force_left_ev_per_angstrom": 0.05}, "structure_from_the_learned_potential": {"cubic_cell_side_angstrom": 10.522, "positions_angstrom": {"La": [[7.578, 1.64, 5.355], [3.84, 7.983, 3.943], [4.569, 9.557, 7.424], [5.417, 7.701, 10.324], [0.058, 4.214, 6.553]], "N": [[1.719, 7.05, 2.945], [1.109, 2.408, 7.928], [5.814, 6.462, 3.769], [1.712, 7.515, 0.152], [6.113, 4.202, 8.91], [3.86, 3.231, 7.683], [0.178, 6.742, 5.382], [1.756, 2.719, 0.174], [0.982, 7.521, 8.055], [5.527, 1.283, 9.035], [3.868, 7.174, 8.674]], "O": [[2.333, 8.505, 5.903], [4.103, 9.756, 9.899], [1.675, 0.368, 1.716], [8.299, 4.792, 0.029], [4.975, 9.745, 3.187], [9.573, 8.881, 1.066], [8.606, 4.94, 7.583], [8.947, 0.705, 7.21], [7.635, 7.257, 1.819], [9.196, 3.426, 4.658], [1.296, 4.571, 4.182], [3.985, 1.514, 0.968], [2.229, 5.2, 9.156], [6.988, 6.632, 8.862], [2.67, 5.099, 1.214], [9.819, 5.626, 3.137], [7.501, 4.631, 2.96], [9.246, 8.858, 6.344], [7.894, 6.871, 5.448], [6.053, 0.015, 0.887], [2.05, 2.664, 5.573], [6.07, 5.494, 6.578], [6.776, 10.039, 6.426], [5.263, 7.812, 5.923], [9.745, 2.585, 9.941], [6.37, 2.593, 6.813], [7.662, 9.812, 2.663], [0.562, 0.33, 9.674], [6.403, 1.427, 3.298], [2.366, 5.798, 6.432], [8.004, 9.236, 8.737], [6.022, 5.398, 1.06], [3.999, 4.123, 4.431], [4.005, 7.33, 1.597], [6.741, 2.818, 0.668], [9.345, 8.264, 3.703], [3.026, 0.665, 6.985], [9.533, 3.293, 1.958], [0.233, 4.914, 0.169], [2.549, 2.597, 2.864]], "Sc": [[3.983, 5.314, 7.546], [0.947, 9.451, 0.601]], "Si": [[1.518, 7.206, 6.476], [1.806, 4.433, 0.021], [9.559, 3.855, 0.434], [0.718, 6.08, 3.823], [0.738, 1.953, 9.49], [6.723, 4.248, 10.518], [8.588, 8.544, 2.304], [7.065, 5.303, 7.93], [8.155, 9.786, 7.239], [6.198, 0.012, 2.558], [2.558, 3.515, 4.258], [2.626, 2.245, 7.115], [6.269, 6.663, 5.373], [4.837, 0.602, 10.387], [9.052, 4.198, 3.245], [2.421, 1.753, 1.461], [6.741, 6.017, 2.488], [2.483, 6.76, 1.474], [5.424, 2.716, 8.133], [9.265, 7.678, 5.213], [2.226, 6.995, 9.12]], "Sr": [[7.977, 0.854, 9.984], [5.16, 3.316, 2.517], [9.32, 7.126, 9.512], [0.77, 10.188, 7.22]]}}, "structure_relaxed_by_dft": {"cubic_cell_side_angstrom": 10.522, "positions_angstrom": {"La": [[7.548, 1.606, 5.347], [3.842, 7.968, 3.952], [4.58, 9.558, 7.408], [5.377, 7.733, 10.338], [0.056, 4.213, 6.561]], "N": [[1.732, 7.035, 2.955], [1.108, 2.409, 7.931], [5.818, 6.412, 3.767], [1.697, 7.531, 0.155], [6.154, 4.19, 8.922], [3.867, 3.264, 7.682], [0.187, 6.744, 5.378], [1.757, 2.712, 0.173], [0.967, 7.502, 8.048], [5.497, 1.287, 9.029], [3.855, 7.173, 8.653]], "O": [[2.335, 8.515, 5.914], [4.067, 9.776, 9.887], [1.687, 0.361, 1.717], [8.313, 4.778, 0.026], [4.939, 9.736, 3.144], [9.576, 8.881, 1.107], [8.629, 4.96, 7.611], [8.97, 0.706, 7.173], [7.679, 7.233, 1.853], [9.193, 3.407, 4.649], [1.273, 4.565, 4.198], [3.976, 1.526, 0.982], [2.224, 5.222, 9.137], [6.996, 6.666, 8.84], [2.663, 5.101, 1.192], [9.824, 5.623, 3.124], [7.532, 4.607, 2.944], [9.27, 8.844, 6.365], [7.894, 6.869, 5.453], [6.039, 0.012, 0.861], [2.045, 2.68, 5.594], [6.093, 5.462, 6.58], [6.801, 10.019, 6.437], [5.246, 7.751, 5.927], [9.741, 2.574, 9.928], [6.37, 2.56, 6.824], [7.623, 9.796, 2.665], [0.592, 0.324, 9.667], [6.362, 1.417, 3.294], [2.389, 5.818, 6.395], [8.057, 9.266, 8.754], [6.037, 5.406, 1.059], [3.97, 4.151, 4.43], [3.99, 7.315, 1.596], [6.729, 2.822, 0.695], [9.337, 8.303, 3.74], [3.028, 0.681, 7.005], [9.556, 3.29, 1.953], [0.239, 4.897, 0.138], [2.543, 2.601, 2.883]], "Sc": [[3.989, 5.356, 7.486], [0.938, 9.467, 0.607]], "Si": [[1.527, 7.215, 6.471], [1.819, 4.43, 10.512], [9.571, 3.842, 0.429], [0.717, 6.079, 3.822], [0.74, 1.948, 9.494], [6.739, 4.24, 0.016], [8.582, 8.546, 2.334], [7.078, 5.318, 7.945], [8.182, 9.795, 7.246], [6.161, 0.008, 2.538], [2.548, 3.529, 4.277], [2.639, 2.259, 7.13], [6.273, 6.632, 5.369], [4.807, 0.612, 10.387], [9.076, 4.185, 3.245], [2.419, 1.762, 1.484], [6.768, 5.994, 2.49], [2.466, 6.754, 1.473], [5.421, 2.724, 8.141], [9.266, 7.674, 5.235], [2.213, 7.009, 9.123]], "Sr": [[7.911, 0.911, 9.929], [5.13, 3.331, 2.547], [9.326, 7.107, 9.513], [0.791, 10.21, 7.181]]}}, "run_times": ["a learned potential's quench at 7 K/ps in LAMMPS, 4 melts to a run, 4 runs (399 to 401 atoms): 3,653 to 4,349 s each on 4 vCPUs (AMD EPYC).", "a learned potential's quench of 6 small cells in LAMMPS (80 atoms): 192 s on 4 vCPUs (AMD EPYC).", "r²SCAN relaxation, 6 runs (78 to 83 atoms): 40 to 117 s each on 16 vCPUs (Intel Xeon).", "r²SCAN single point, 6 runs (78 to 83 atoms): 7 to 28 s each on 16 vCPUs (Intel Xeon).", "HSE06 single point, 6 runs (78 to 83 atoms): 16 to 42 s each on 16 vCPUs (AMD EPYC, Intel Xeon)."]}